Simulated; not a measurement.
{"series": "Adsorption of CF2 on layered materials", "what_changes": "the material", "about": "These values are gathered from the members' own records, and the series may have further members that aren't given here. A pair of members is compared in the methods that have both. The methods disagree on it if two put it in opposite orders, each by more than any stated margin, and it's otherwise too close to tell if one is within that margin. Signs are counted likewise. A percentage is null where the mean size is within the margin. Agreement between methods doesn't show that they're right.", "quantities": [{"quantity": "adsorption energy, in eV", "methods_and_checks": ["Plane-wave PAW DFT, with one adsorbate in a periodic slab's cell. A learned potential proposed the poses, r²SCAN+rVV10 relaxed the best, and the other functionals took its lowest structure, which they relaxed again on metals and left as it was elsewhere, so another form may be lower in them. Each value is for the lowest structure found in which the adsorbate stays whole, counted from the clean slab and the free adsorbate, and is negative for binding. A member that reacted in every start, or in effect in its lowest structure, is missing. Reactions weren't searched for and no barrier was calculated, so a member with no remark on a lower product may be only metastable too. Members can also differ in their cell, as each one's coverage shows, and unlike surfaces in their slab's thickness and in how fully they're ended."], "members": [{"member": "a free sheet of graphene", "note": "0.8 per nm²; no bond to the surface; its class is unchecked against measurements", "r²SCAN+rVV10": -0.21, "rev-vdW-DF2": -0.18, "RPBE-D3": -0.13}, {"member": "graphite(0001)", "note": "0.8 per nm²; no bond to the surface; its class is unchecked against measurements", "r²SCAN+rVV10": -0.23, "rev-vdW-DF2": -0.19, "RPBE-D3": -0.13}, {"member": "a free monolayer of h-BN", "note": "0.7 per nm²; no bond to the surface; its class is unchecked against measurements", "r²SCAN+rVV10": -0.21, "rev-vdW-DF2": -0.17, "RPBE-D3": -0.12, "HSE06-D3": -0.13, "ωB97M-V": -0.18}, {"member": "a free monolayer of MoS₂", "note": "0.7 per nm²; no bond to the surface; its class is unchecked against measurements", "r²SCAN+rVV10": -0.18, "rev-vdW-DF2": -0.16, "RPBE-D3": -0.13, "HSE06-D3": -0.18, "ωB97M-V": -0.16}, {"member": "a free monolayer of MoSe₂", "note": "0.7 per nm²; no bond to the surface; its class is unchecked against measurements", "r²SCAN+rVV10": -0.19, "rev-vdW-DF2": -0.17, "RPBE-D3": -0.14, "HSE06-D3": -0.19, "ωB97M-V": -0.15}, {"member": "a free monolayer of WS₂", "note": "0.7 per nm²; no bond to the surface; its class is unchecked against measurements", "r²SCAN+rVV10": -0.18, "rev-vdW-DF2": -0.16, "RPBE-D3": -0.13, "HSE06-D3": -0.19, "ωB97M-V": -0.16}, {"member": "a free monolayer of WSe₂", "note": "0.7 per nm²; no bond to the surface; its class is unchecked against measurements", "r²SCAN+rVV10": -0.19, "rev-vdW-DF2": -0.16, "RPBE-D3": -0.15, "HSE06-D3": -0.2, "ωB97M-V": -0.16}], "agreement": {"margin": 0.05, "all methods": {"on_each_member's_sign": {"agree": 7, "disagree": 0}, "on_each_pair's_order": {"agree": 0, "disagree": 0, "too_close_to_tell": 21}}, "rev-vdW-DF2 against r²SCAN+rVV10": {"on_each_member's_sign": {"agree": 7, "disagree": 0}, "on_each_pair's_order": {"agree": 0, "disagree": 0, "too_close_to_tell": 21}, "mean_difference": 0.0286, "mean_absolute_difference_as_percent_of_the_mean_size": 14.4, "mean_absolute_difference_in_changes_between_members_as_percent_of_their_mean_size": null}, "RPBE-D3 against r²SCAN+rVV10": {"on_each_member's_sign": {"agree": 7, "disagree": 0}, "on_each_pair's_order": {"agree": 0, "disagree": 0, "too_close_to_tell": 21}, "mean_difference": 0.0657, "mean_absolute_difference_as_percent_of_the_mean_size": 33.1, "mean_absolute_difference_in_changes_between_members_as_percent_of_their_mean_size": null}, "HSE06-D3 against r²SCAN+rVV10": {"on_each_member's_sign": {"agree": 5, "disagree": 0}, "on_each_pair's_order": {"agree": 0, "disagree": 0, "too_close_to_tell": 10}, "mean_difference": 0.012, "mean_absolute_difference_as_percent_of_the_mean_size": 10.5, "mean_absolute_difference_in_changes_between_members_as_percent_of_their_mean_size": null}, "ωB97M-V against r²SCAN+rVV10": {"on_each_member's_sign": {"agree": 5, "disagree": 0}, "on_each_pair's_order": {"agree": 0, "disagree": 0, "too_close_to_tell": 10}, "mean_difference": 0.028, "mean_absolute_difference_as_percent_of_the_mean_size": 14.7, "mean_absolute_difference_in_changes_between_members_as_percent_of_their_mean_size": null}}}]}